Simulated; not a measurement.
{"property": "nucleation of a metal on a surface: a small cluster, flat against heaped", "metal": "Ta", "atoms": 5, "substrate": "Rh(111)", "series": ["Ta clusters on Rh(111), by the number of atoms", "Clusters of 5 atoms on Rh(111), by the metal", "Clusters of 5 Ta atoms, by the substrate"], "slab": "The slab was cut from the bulk crystal, and its lowest 32 atoms are held. Its cell has 64 atoms.", "method": "Plane-wave PAW DFT, with a dipole correction, a 3×3 k-mesh and 0.15 eV of Gaussian smearing, from which the energies are extrapolated to none. PBEsol (cutoff 420 eV) chose the structures. r²SCAN+rVV10 (450 eV) and RPBE (420 eV) relaxed those again wherever they give a value, with no wider search. Each of these has its own lattice constant. In the DFT code each final energy had a search for lower electronic states with collinear spins, which doesn't try every magnetic order. There is no spin–orbit, zero-point or thermal term, and no vibrations were calculated. The free atom is in each method's lowest state, which needn't be the real atom's.", "search": "The learned potentials PET-MAD-S v1.6.0 and PET-OMat-S v1.0.0 (with D3) relaxed 200 random, grown and altered starts, and any that split or came within 4.3 Å of its periodic image was dropped. PBEsol at 420 eV on a 2×2 k-mesh shifted off Γ began to relax 15 of their low structures, and went on with 4, of which 3 had the full settings. A potential also chose some of the relaxations' steps, but every structure here ends on DFT's own forces (at most 0.06 eV/Å, or 0.08 in the other relaxed methods).", "definitions": "A cluster is heaped if an atom sits on top of others, or stands over 1.2 Å above one and clearly further from the slab, so an upright one counts. Any other is called flat, and can be tilted, puckered or even three-dimensional. Either may be a saddle. One under which a bond of the slab has parted counts apart, as reacted. Reactions, alloying and defects weren't searched for. But for their difference, the energies are of the lower of flat and heaped, and a positive binding is a gain.", "known_errors": "This method missed our own marks against measurements. In r²SCAN+rVV10, dimers' binding on metals had a median error of 47% (0.09 eV; always guessing the measured median gives 34%), too strong in 6 of 14, with the right sign in 10 of 11 changes over 0.1 eV. Lone atoms' binding, nearly all on metals, had a median error of 26% (0.53 eV; always guessing the measured median gives 15%), too strong in 21 of 26, with the right sign in 48 of 62 changes over 0.1 eV. Whether the flat cluster of six is the lower gave the observed wetting in 50 of 59 pairs, and wrongly said 'wets' in 9 and 'does not wet' in 0, while guessing that metals alone are wetted gets 50. No nitride, silica or passivated face was among these. A search of twice the effort from another seed, on 25 random pairs of this sort, ended over 0.1 eV lower for 8 of 129 structures and as much higher for 1 (by at most 1.2 eV, or 11% of that one's binding against free atoms). It found 6 forms that the first hadn't, and missed 3. With a denser mesh (and a metal one layer thicker) or a wider sheet, the binding per atom of 12 clusters of four against free atoms moved by at most 0.09 eV (2%). Heaped less flat moved by at most 0.11 eV (10% of its mean size), but for one case whose new search missed the lowest heap, by 2.0 eV.", "doubts": ["Some of these results are doubtful; see the notes after them."], "energies_eV": {"heaped less flat, for the whole cluster (positive if flat is lower)": {"PBEsol": 0.98, "r²SCAN+rVV10": 1.1, "RPBE": 0.79}, "binding per atom, against lone adatoms": {"PBEsol": -0.22, "r²SCAN+rVV10": -0.22, "RPBE": -0.24}, "binding of the last atom, against a lone adatom": {"PBEsol": -0.06, "r²SCAN+rVV10": -0.13, "RPBE": -0.16}, "energy per atom over the bulk metal": {"PBEsol": 0.45, "r²SCAN+rVV10": 0.44, "RPBE": 0.45}, "binding per atom, against free atoms": {"PBEsol": 8.48, "r²SCAN+rVV10": 7.87, "RPBE": 7.03}, "binding against two clusters, of 3 and 2 atoms": {"PBEsol": 0.15, "r²SCAN+rVV10": 0.2, "RPBE": 0.06}}, "agreement_on_the_sign": {"heaped less flat, for the whole cluster (positive if flat is lower)": "all 3 methods agree", "binding per atom, against lone adatoms": "all 3 methods agree"}, "structures_in_PBEsol": {"surface_cell_ang": [[10.69, 0.0], [5.35, 9.26]], "flat": {"shape": "planar", "raised_atoms": 0, "distances_between_neighbours_ang": [2.7, 2.7, 2.81, 2.81, 2.93, 2.93, 2.96], "each_atom's_nearest_in_the_slab_ang": ["Rh 2.59, Rh 2.74, Rh 2.74", "Rh 2.38, Rh 2.39, Rh 2.49", "Rh 2.42, Rh 2.47, Rh 2.61", "Rh 2.42, Rh 2.47, Rh 2.61", "Rh 2.38, Rh 2.39, Rh 2.49"], "heights_over_the_clean_slab's_highest_atom_but_H_ang": [2.32, 1.92, 2.02, 2.02, 1.92], "largest_move_of_a_slab_atom_but_H_ang": 0.16, "bader_charge_e": 3.24, "atoms'_Hirshfeld_moments_muB": [0.4, 0.1, 0.1, 0.1, 0.1], "moment_of_the_cell_muB": 1.0, "work_function_eV": 3.65, "binding_within_the_cluster_lifted_off_and_frozen_eV": 18.76, "binding_of_that_frozen_cluster_to_the_slab_eV": 23.65, "distance_to_its_periodic_image_ang": 5.2, "atoms_from_its_middle_ang": ["Ta -0.64 -0.37 0.28", "Ta 0.39 -2.95 -0.12", "Ta 0.56 2.04 -0.02", "Ta 2.04 -0.53 -0.02", "Ta -2.36 1.81 -0.12"], "nearest_slab_atoms_ang": ["Rh -3.60 2.62 -1.98", "Rh 0.47 -4.43 -1.98", "Rh -0.91 -2.02 -1.89", "Rh -2.21 0.22 -1.89", "Rh 1.88 2.64 -1.95", "Rh 3.23 0.31 -1.95", "Rh -0.87 2.65 -1.94", "Rh 1.86 -2.08 -1.93", "Rh 0.50 0.29 -1.96"]}, "heaped": {"shape": "three-dimensional", "raised_atoms": 1, "distances_between_neighbours_ang": [2.64, 2.64, 2.67, 2.67, 2.91, 2.91, 2.96, 2.97], "each_atom's_nearest_in_the_slab_ang": ["Rh 2.47, Rh 2.49, Rh 2.50", "Rh 2.47, Rh 2.49, Rh 2.50", "Rh 2.47, Rh 2.47, Rh 2.49", "Rh 2.47, Rh 2.47, Rh 2.50", "Rh 3.90"], "heights_over_the_clean_slab's_highest_atom_but_H_ang": [2.06, 2.06, 1.99, 1.99, 3.69], "largest_move_of_a_slab_atom_but_H_ang": 0.26, "bader_charge_e": 2.94, "atoms'_Hirshfeld_moments_muB": [0.0, 0.0, 0.0, 0.0, 0.0], "moment_of_the_cell_muB": 0.0, "work_function_eV": 3.54, "binding_within_the_cluster_lifted_off_and_frozen_eV": 21.94, "binding_of_that_frozen_cluster_to_the_slab_eV": 19.49, "distance_to_its_periodic_image_ang": 6.8, "atoms_from_its_middle_ang": ["Ta 0.52 2.02 -0.30", "Ta 2.01 -0.56 -0.29", "Ta -0.52 -2.01 -0.37", "Ta -2.00 0.55 -0.37", "Ta -0.01 0.00 1.33"], "nearest_slab_atoms_ang": ["Rh 0.73 -1.17 -2.32", "Rh -0.65 1.22 -2.32", "Rh -0.66 -3.53 -2.31", "Rh -3.39 1.20 -2.31", "Rh 2.03 1.17 -2.09", "Rh -2.02 -1.17 -2.18", "Rh 0.70 3.52 -2.29", "Rh 3.40 -1.16 -2.29"]}}, "lone_adatom": {"binding_against_the_free_atom_eV": {"PBEsol": 8.7, "r²SCAN+rVV10": 8.09, "RPBE": 7.26}, "in_PBEsol": {"each_atom's_nearest_in_the_slab_ang": ["Rh 2.32, Rh 2.32, Rh 2.33"], "heights_over_the_clean_slab's_highest_atom_but_H_ang": [1.73], "largest_move_of_a_slab_atom_but_H_ang": 0.14, "bader_charge_e": 1.04, "atoms'_Hirshfeld_moments_muB": [0.0], "moment_of_the_cell_muB": 0.0, "work_function_eV": 4.36}}, "free_atom's_unpaired_electrons": {"PBEsol": 3.0, "r²SCAN+rVV10": 3.0, "RPBE": 3.0}, "bulk_metal_cohesive_energy_eV": {"PBEsol": 8.93, "r²SCAN+rVV10": 8.31, "RPBE": 7.48}, "clean_slab_in_PBEsol": {"work_function_eV": 5.29}, "other_runs": "Those of the lone adatom, the clean slab and the other references are in this pair's record of two atoms, and each smaller cluster's in its own.", "notes_on_the_results": {"doubts": ["The program questioned the state or energy of the flat cluster in r²SCAN+rVV10 (lower_energy_magnetic_state).", "The clean slab is magnetic in r²SCAN+rVV10, which may be an artefact, and the energies there include whatever of that magnetism the metal quenches."]}, "run_times": ["search for a cluster's structures on the learned potential PET-MAD-S v1.6.0 (69 atoms): 694 s on 8 vCPUs (AMD EPYC).", "search for a cluster's structures on the learned potential PET-OMat-S v1.0.0 (69 atoms): 327 s on 8 vCPUs (AMD EPYC).", "PBEsol points of a first look at a cluster (first steps chosen on PET-MAD-S v1.6.0, corrected to them), in the DFT code, 9 runs (69 atoms): 72 to 192 s each on 8 vCPUs (AMD EPYC, AMD EPYC 9755, Intel Xeon).", "PBEsol points of a first look at a cluster (first steps chosen on PET-OMat-S v1.0.0, corrected to them), in the DFT code, 6 runs (69 atoms): 66 to 82 s each on 8 vCPUs (AMD EPYC, AMD EPYC 9755).", "PBEsol points that relax a cluster (first steps chosen on PET-MAD-S v1.6.0, corrected to them), in the DFT code (69 atoms): 176 s on 8 vCPUs (AMD EPYC).", "PBEsol points that relax a cluster (first steps chosen on PET-OMat-S v1.0.0, corrected to them), in the DFT code (69 atoms): 106 s on 8 vCPUs (AMD EPYC).", "PBEsol points that relax a cluster, with the search for lower states (first steps chosen on PET-OMat-S v1.0.0, corrected to them), in the DFT code, 3 runs (69 atoms): 467 to 628 s each on 16 vCPUs (AMD EPYC, Intel Xeon).", "r²SCAN+rVV10 points that relax a cluster, with the search for lower states (first steps chosen on PET-OMat-S v1.0.0, corrected to them), in the DFT code, 2 runs (69 atoms): 869 to 1,058 s each on 16 vCPUs (AMD EPYC).", "RPBE points that relax a cluster, with the search for lower states (first steps chosen on PET-OMat-S v1.0.0, corrected to them), in the DFT code, 2 runs (69 atoms): 519 to 765 s each on 16 vCPUs (AMD EPYC, Intel Xeon).", "PBEsol single points of a cluster lifted off its slab, with the search for lower states, in the DFT code, 2 runs (5 atoms): 51 to 78 s each on 8 vCPUs (AMD EPYC)."]}